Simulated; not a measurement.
{"material": "Fm-3m CeO₂(110) on Cmce P(010)", "family": "junctions of semiconductors and insulators", "design": {"substrate": "P", "film": "CeO2", "fit": 1}, "method": "One abrupt interface between two stoichiometric slabs in vacuum, at 0 K, with the film strained to the substrate. Indices are on the axes of each space group's standard setting. Each crystal was relaxed beforehand in r²SCAN+rVV10 in VASP. The learned potential PET-MAD ranked its faces and endings, and with D3 chose the arrangement, and but for magnetic metals and some other magnets set the film's thinning and inner displacements and each slab's far face, which DFT holds as they are. r²SCAN+rVV10 in our DFT code (PAW, 480 eV, dipole correction) relaxed up to 6 Å on each side of the interface, and the same atoms of each slab alone, for up to three pairs of endings. The values are those of the pair with the highest work of separation less the cost of its two cuts, which is the potential's less what the bare slabs gain in DFT. Band edges are those of the unstrained bulk crystals in HSE06, plus any spin–orbit shift from r²SCAN in VASP, lined up by the atoms' potentials in each slab's middle, and followed to the interface along any field there.", "check_against_measurements": {"summary": "The valence offsets were compared with published measurements on 103 pairs, whatever face was measured, and the conduction offsets on 40, many of them derived from measured gaps. They were 0.91 and 0.93 eV off (root mean square). Half of the valence offsets were within 0.38 eV, but 19 missed by over 1 eV, and the worst by 3.9 eV. Sorted afterwards, those with a face that is said to be made neutral by a partly filled plane, or with a warning of a field, did no better than predicting no change, and those with a gap of over 6 eV were about 1.2 eV off. The work and the dipole are unchecked. About a fifth of the library was added after this comparison: most of its magnets, ordered alloys and semimetals, every crystal of over 24 atoms, and those with Pr, Nd or a noble gas.", "properties": {"valence offset": {"bar": "missed, with a mean error in a change of 0.92 eV, against a bar of 0.35 and 1.76 for predicting no change", "least_change_taken_as_resolved": "0.95 eV"}, "conduction offset": {"bar": "missed, with a mean error in a change of 0.70 eV, against a bar of 0.35 and 1.42 for predicting no change", "least_change_taken_as_resolved": "0.95 eV"}}}, "known_limit": "Our DFT code often warns that a k-mesh, which is shifted off Γ, lacks the crystal's symmetry. For 107 bulk crystals with that warning, the HSE06 gaps were within 0.1 eV of VASP's. Its effect on the slabs is untested.", "warnings": ["Nothing tests how far the two crystals would react in time, or whether this interface could be grown. Other faces, endings or oxygen contents can give very different values."], "caution": "Some of these results are doubtful; see the notes after them.", "substrate": {"formula": "P", "space_group": "Cmce", "lattice_lengths_A": [3.287, 10.659, 4.484], "face": "(010)", "cells_in_the_ending": 1, "outer_planes_before_relaxing": "P₂, P₂ at 2.1 Å", "hse06_gap_eV": 0.39, "r2scan_rvv10_gap_without_spin_orbit_coupling_eV": 0.01, "spin_orbit_coupling_included": false, "bare_ionisation_energy_eV": 4.67, "bare_electron_affinity_eV": 4.27}, "film": {"formula": "CeO2", "space_group": "Fm-3m", "lattice_lengths_A": [5.422, 5.422, 5.422], "face": "(110)", "cells_in_the_ending": 1, "outer_planes_before_relaxing": "CeO₂, CeO₂ at 1.9 Å", "on_the_relaxed_bare_face": "each element's outermost atom lies at a depth of 0.0 Å for O and 0.1 Å for Ce", "note": "The lattice lengths are the unstrained crystal's, and the bare levels the strained film's.", "hse06_gap_eV": 3.48, "r2scan_rvv10_gap_without_spin_orbit_coupling_eV": 2.23, "spin_orbit_coupling_included": true, "bare_ionisation_energy_eV": 6.02, "bare_electron_affinity_eV": 2.55}, "fit": "3 cells of CeO₂(110) on 4 of P(010), with [1-1-2] along [100], in 59.0 Å² and 170 atoms; the film is strained by −1.0% and −4.5% in the plane and +3.1% along its normal", "values": {"valence_offset_eV": -1.71, "conduction_offset_eV": 1.37, "work_of_separation_J_per_m2": 0.48, "shortest_distance_across_A": 3.12, "interface_dipole_eV": -0.35, "alignment": "straddling (type I), with the lower conduction edge in P and the higher valence edge in P"}, "standard_errors": {}, "definitions": {"valence_offset_eV": "The film's valence edge less the substrate's.", "conduction_offset_eV": "The film's conduction edge less the substrate's.", "work_of_separation_J_per_m2": "The energy to part the interface into two relaxed slabs, with the film still strained.", "shortest_distance_across_A": "The shortest distance between an atom of the substrate and one of the film.", "interface_dipole_eV": "How far joining raises the film's levels against the substrate's, from where a common vacuum level puts them."}, "search": ["the learned potential PET-MAD, with D3's dispersion, relaxed 32 placings, and has a work of separation of 0.71 J/m² for this one", "P ends, before relaxing and in one cell of its face, in P₂, P₂ at 2.1 Å", "CeO₂ ends, before relaxing and in one cell of its face, in CeO₂, CeO₂ at 1.9 Å"], "other_endings": [], "bonding": "shortest distance across 3.12 Å (O–P, the film's atom first); contacts within 1.17 times their covalent radii and 0.7 Å of both atoms' shortest: Ce–P 6.8 per nm² at 3.18–3.56 Å", "structure": {"cell_A": [[6.574, 0.0, 0.0], [0.0, 8.967, 0.0], [0.0, 0.0, 57.6]], "symbols": "P P P P P P P P P P P P P P P P P P P P P P P P P P P P P P P P P P P P P P P P P P P P P P P P P P P P P P P P P P P P P P P P P P P P P P P P P P P P P P P P Ce O O Ce O O Ce O O Ce O O Ce O O Ce O O Ce O O Ce O O Ce O O Ce O O Ce O O Ce O O Ce O O Ce O O Ce O O Ce O O Ce O O Ce O O Ce O O Ce O O Ce O O Ce O O Ce O O Ce O O Ce O O Ce O O Ce O O Ce O O Ce O O Ce O O", "substrate_atoms": 80, "positions_from_the_learned_potential_A": [[1.64, 1.89, 6.79], [6.57, 0.44, 6.78], [1.64, 2.67, 8.88], [6.57, 4.14, 8.88], [0.0, 1.85, 12.1], [1.64, 0.39, 12.1], [0.0, 2.63, 14.21], [1.64, 4.1, 14.21], [1.64, 1.85, 17.43], [0.0, 0.39, 17.43], [1.64, 2.63, 19.54], [0.0, 4.1, 19.54], [0.0, 1.85, 22.76], [1.64, 0.39, 22.76], [0.0, 2.63, 24.87], [1.64, 4.1, 24.87], [1.66, 1.66, 28.04], [0.02, 0.19, 28.04], [1.62, 2.43, 30.13], [0.01, 3.95, 30.18], [1.64, 6.38, 6.79], [6.57, 4.92, 6.78], [1.64, 7.16, 8.88], [6.57, 8.62, 8.88], [0.0, 6.34, 12.1], [1.64, 4.87, 12.1], [0.0, 7.11, 14.21], [1.64, 8.58, 14.21], [1.64, 6.34, 17.43], [0.0, 4.87, 17.43], [1.64, 7.11, 19.54], [0.0, 8.58, 19.54], [0.0, 6.34, 22.76], [1.64, 4.87, 22.76], [0.0, 7.11, 24.87], [1.64, 8.58, 24.87], [1.66, 6.15, 28.06], [0.02, 4.67, 28.06], [1.66, 6.87, 30.17], [0.06, 8.38, 30.13], [4.92, 1.89, 6.79], [3.28, 0.44, 6.78], [4.92, 2.67, 8.88], [3.28, 4.14, 8.88], [3.29, 1.85, 12.1], [4.93, 0.39, 12.1], [3.29, 2.63, 14.21], [4.93, 4.1, 14.21], [4.93, 1.85, 17.43], [3.29, 0.39, 17.43], [4.93, 2.63, 19.54], [3.29, 4.1, 19.54], [3.29, 1.85, 22.76], [4.93, 0.39, 22.76], [3.29, 2.63, 24.87], [4.93, 4.1, 24.87], [4.94, 1.66, 28.11], [3.3, 0.2, 28.11], [4.97, 2.43, 30.21], [3.3, 3.85, 30.12], [4.92, 6.38, 6.79], [3.28, 4.92, 6.78], [4.92, 7.16, 8.88], [3.28, 8.62, 8.88], [3.29, 6.34, 12.1], [4.93, 4.87, 12.1], [3.29, 7.11, 14.21], [4.93, 8.58, 14.21], [4.93, 6.34, 17.43], [3.29, 4.87, 17.43], [4.93, 7.11, 19.54], [3.29, 8.58, 19.54], [3.29, 6.34, 22.76], [4.93, 4.87, 22.76], [3.29, 7.11, 24.87], [4.93, 8.58, 24.87], [4.95, 6.14, 28.04], [3.3, 4.69, 28.05], [4.95, 6.97, 30.12], [3.27, 8.39, 30.21], [6.33, 3.89, 50.69], [6.3, 1.66, 50.81], [6.37, 6.1, 50.82], [3.04, 3.89, 48.95], [5.24, 4.61, 48.87], [0.84, 3.16, 48.86], [6.33, 3.89, 46.86], [6.34, 1.63, 46.89], [4.13, 3.15, 46.9], [5.24, 6.87, 44.93], [5.24, 4.62, 44.93], [0.85, 3.15, 44.93], [6.33, 3.88, 42.95], [1.95, 4.62, 42.95], [4.13, 3.15, 42.95], [3.04, 3.88, 40.97], [5.24, 4.62, 40.97], [0.85, 3.15, 40.97], [6.33, 3.88, 38.99], [6.34, 1.63, 38.99], [6.32, 6.14, 38.99], [3.04, 3.89, 37.06], [5.24, 4.62, 37.04], [0.84, 3.15, 37.03], [6.33, 3.87, 34.98], [6.34, 1.63, 35.05], [4.13, 3.16, 35.09], [3.05, 3.9, 33.25], [5.2, 4.64, 33.16], [0.88, 3.12, 33.11], [1.95, 6.87, 50.69], [1.92, 4.65, 50.81], [1.98, 0.12, 50.82], [5.23, 6.88, 48.95], [0.86, 7.6, 48.87], [3.03, 6.15, 48.86], [1.95, 6.88, 46.86], [1.95, 4.62, 46.89], [6.33, 6.14, 46.9], [0.85, 0.9, 44.93], [0.86, 7.61, 44.93], [3.04, 6.14, 44.93], [1.95, 6.87, 42.95], [4.14, 7.61, 42.95], [6.32, 6.14, 42.95], [5.24, 6.87, 40.97], [0.86, 7.61, 40.97], [3.04, 6.14, 40.97], [1.95, 6.87, 38.99], [1.95, 4.62, 38.99], [1.94, 0.16, 38.99], [5.23, 6.88, 37.06], [0.86, 7.61, 37.03], [3.04, 6.14, 37.03], [1.95, 6.89, 34.98], [1.95, 4.61, 35.07], [6.33, 6.15, 35.08], [5.24, 6.87, 33.25], [0.82, 7.63, 33.12], [3.08, 6.12, 33.15], [4.14, 0.9, 50.69], [4.11, 7.64, 50.81], [4.18, 3.11, 50.82], [0.85, 0.9, 48.95], [3.05, 1.62, 48.87], [5.22, 0.17, 48.86], [4.14, 0.9, 46.86], [4.15, 7.61, 46.89], [1.94, 0.16, 46.9], [3.04, 3.88, 44.93], [3.05, 1.63, 44.93], [5.23, 0.16, 44.93], [4.14, 0.9, 42.95], [6.34, 1.63, 42.95], [1.94, 0.16, 42.95], [0.85, 0.9, 40.97], [3.05, 1.63, 40.97], [5.23, 0.16, 40.97], [4.14, 0.9, 38.99], [4.14, 7.61, 38.99], [4.13, 3.15, 38.99], [0.85, 0.9, 37.04], [3.04, 1.63, 37.03], [5.23, 0.17, 37.03], [4.14, 0.9, 34.96], [4.15, 7.6, 35.09], [1.93, 0.17, 35.05], [0.85, 0.9, 33.18], [3.02, 1.68, 33.15], [5.27, 0.12, 33.15]], "relaxed_positions_A": [[1.64, 1.89, 6.79], [6.57, 0.44, 6.78], [1.64, 2.67, 8.88], [6.57, 4.14, 8.88], [0.0, 1.85, 12.1], [1.64, 0.39, 12.1], [0.0, 2.63, 14.21], [1.64, 4.1, 14.21], [1.64, 1.85, 17.43], [0.0, 0.39, 17.43], [1.64, 2.63, 19.54], [0.0, 4.1, 19.54], [0.0, 1.85, 22.76], [1.64, 0.39, 22.76], [0.0, 2.63, 24.87], [1.64, 4.1, 24.87], [1.65, 1.71, 28.04], [0.02, 0.23, 28.05], [1.62, 2.46, 30.15], [0.02, 3.98, 30.24], [1.64, 6.38, 6.79], [6.57, 4.92, 6.78], [1.64, 7.16, 8.88], [6.57, 8.62, 8.88], [0.0, 6.34, 12.1], [1.64, 4.87, 12.1], [0.0, 7.11, 14.21], [1.64, 8.58, 14.21], [1.64, 6.34, 17.43], [0.0, 4.87, 17.43], [1.64, 7.11, 19.54], [0.0, 8.58, 19.54], [0.0, 6.34, 22.76], [1.64, 4.87, 22.76], [0.0, 7.11, 24.87], [1.64, 8.58, 24.87], [1.65, 6.2, 28.09], [0.01, 4.71, 28.1], [1.66, 6.92, 30.23], [0.05, 8.44, 30.16], [4.92, 1.89, 6.79], [3.28, 0.44, 6.78], [4.92, 2.67, 8.88], [3.28, 4.14, 8.88], [3.29, 1.85, 12.1], [4.93, 0.39, 12.1], [3.29, 2.63, 14.21], [4.93, 4.1, 14.21], [4.93, 1.85, 17.43], [3.29, 0.39, 17.43], [4.93, 2.63, 19.54], [3.29, 4.1, 19.54], [3.29, 1.85, 22.76], [4.93, 0.39, 22.76], [3.29, 2.63, 24.87], [4.93, 4.1, 24.87], [4.95, 1.7, 28.12], [3.3, 0.24, 28.12], [4.97, 2.46, 30.24], [3.3, 3.89, 30.16], [4.92, 6.38, 6.79], [3.28, 4.92, 6.78], [4.92, 7.16, 8.88], [3.28, 8.62, 8.88], [3.29, 6.34, 12.1], [4.93, 4.87, 12.1], [3.29, 7.11, 14.21], [4.93, 8.58, 14.21], [4.93, 6.34, 17.43], [3.29, 4.87, 17.43], [4.93, 7.11, 19.54], [3.29, 8.58, 19.54], [3.29, 6.34, 22.76], [4.93, 4.87, 22.76], [3.29, 7.11, 24.87], [4.93, 8.58, 24.87], [4.95, 6.19, 28.06], [3.3, 4.72, 28.07], [4.94, 7.01, 30.15], [3.27, 8.44, 30.25], [6.32, 3.9, 50.79], [6.29, 1.67, 50.9], [6.36, 6.11, 50.91], [3.04, 3.9, 49.04], [5.23, 4.62, 48.96], [0.83, 3.17, 48.96], [6.32, 3.9, 46.96], [6.33, 1.64, 46.99], [4.13, 3.16, 46.99], [5.23, 6.88, 45.02], [5.23, 4.63, 45.02], [0.84, 3.16, 45.02], [6.32, 3.9, 43.05], [1.95, 4.63, 43.05], [4.13, 3.16, 43.05], [3.04, 3.9, 41.07], [5.23, 4.63, 41.07], [0.84, 3.16, 41.07], [6.32, 3.9, 39.09], [6.33, 1.64, 39.09], [6.32, 6.15, 39.09], [3.04, 3.9, 37.14], [5.24, 4.63, 37.12], [0.84, 3.16, 37.11], [6.32, 3.89, 35.07], [6.34, 1.64, 35.12], [4.13, 3.17, 35.16], [3.04, 3.91, 33.33], [5.18, 4.64, 33.19], [0.87, 3.14, 33.15], [1.94, 6.88, 50.79], [1.91, 4.66, 50.9], [1.98, 0.13, 50.91], [5.23, 6.89, 49.04], [0.85, 7.61, 48.96], [3.03, 6.16, 48.96], [1.94, 6.89, 46.96], [1.95, 4.63, 46.99], [6.32, 6.15, 46.99], [0.85, 0.91, 45.02], [0.85, 7.62, 45.02], [3.03, 6.15, 45.02], [1.94, 6.88, 43.05], [4.14, 7.62, 43.05], [6.32, 6.15, 43.05], [5.23, 6.88, 41.07], [0.85, 7.62, 41.07], [3.03, 6.15, 41.07], [1.94, 6.88, 39.09], [1.95, 4.63, 39.09], [1.94, 0.18, 39.09], [5.23, 6.89, 37.14], [0.85, 7.62, 37.11], [3.03, 6.15, 37.12], [1.94, 6.89, 35.07], [1.94, 4.62, 35.15], [6.32, 6.16, 35.14], [5.23, 6.88, 33.33], [0.82, 7.65, 33.15], [3.08, 6.14, 33.2], [4.13, 0.91, 50.79], [4.1, 7.65, 50.9], [4.17, 3.12, 50.91], [0.84, 0.91, 49.04], [3.04, 1.63, 48.96], [5.22, 0.18, 48.96], [4.13, 0.91, 46.96], [4.14, 7.62, 46.99], [1.94, 0.18, 46.99], [3.04, 3.9, 45.02], [3.04, 1.64, 45.02], [5.22, 0.18, 45.02], [4.13, 0.91, 43.05], [6.33, 1.64, 43.05], [1.94, 0.18, 43.05], [0.85, 0.91, 41.07], [3.04, 1.64, 41.07], [5.22, 0.18, 41.07], [4.13, 0.91, 39.09], [4.14, 7.62, 39.09], [4.13, 3.16, 39.09], [0.85, 0.91, 37.13], [3.04, 1.63, 37.11], [5.23, 0.18, 37.11], [4.13, 0.91, 35.07], [4.14, 7.61, 35.16], [1.93, 0.18, 35.12], [0.84, 0.91, 33.26], [3.01, 1.69, 33.2], [5.25, 0.13, 33.19]], "largest_force_eV_per_A": 0.018}, "notes_on_the_results": {"warnings": ["r²SCAN all but closes P's gap, so its edges are less sure."]}, "run_times": ["structure search with the learned potential PET-MAD and D3 (170 atoms): 907 s on 16 vCPUs (AMD EPYC).", "r²SCAN+rVV10 potentials and edges of a bulk crystal in our DFT code (4 atoms): 6 s on 16 vCPUs (AMD EPYC).", "HSE06 band edges of a bulk crystal in our DFT code (4 atoms): 7 s on 16 vCPUs (AMD EPYC).", "r²SCAN+rVV10 potentials and edges of a bulk crystal in our DFT code (3 atoms): 14 s on 16 vCPUs (AMD EPYC).", "HSE06 band edges of a bulk crystal in our DFT code (3 atoms): 74 s on 16 vCPUs (AMD EPYC).", "r²SCAN+rVV10 relaxation of a slab in our DFT code, 4 runs (90 to 170 atoms): 690 to 7,203 s each on 16 vCPUs (Intel Xeon).", "r²SCAN+rVV10 single point of a slab in our DFT code, 2 runs (90 to 170 atoms): 672 to 7,661 s each on 16 vCPUs (Intel Xeon).", "r²SCAN+rVV10 relaxation of a slab in our DFT code (80 atoms): 83 s on 16 vCPUs (Intel Xeon).", "r²SCAN+rVV10 single point of a slab in our DFT code (80 atoms): 83 s on 16 vCPUs (Intel Xeon)."]}